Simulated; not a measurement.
{"material": "Fm-3m Pt(111) on P312 SrGeTeO₆(0001)", "family": "metals on semiconductors and insulators", "design": {"substrate": "SrGeTeO6", "film": "Pt", "fit": 1}, "method": "One abrupt interface between two stoichiometric slabs in vacuum, at 0 K, with the film strained to the substrate. Indices are on the axes of each space group's standard setting. Each crystal was relaxed beforehand in r²SCAN+rVV10 in VASP. The learned potential PET-MAD ranked its faces and endings, and with D3 chose the arrangement, and but for magnetic metals and some other magnets set the film's thinning and inner displacements and each slab's far face, which DFT holds as they are. r²SCAN+rVV10 in our DFT code (PAW, 480 eV, dipole correction) relaxed up to 6 Å on each side of the interface, and the same atoms of each slab alone, for up to three pairs of endings. The values are those of the pair with the highest work of separation less the cost of its two cuts, which is the potential's less what the bare slabs gain in DFT. Band edges are those of the unstrained bulk crystals in HSE06, plus any spin–orbit shift from r²SCAN in VASP, lined up by the atoms' potentials in each slab's middle, and followed to the interface along any field there.", "check_against_measurements": {"summary": "The barriers were compared with published measurements on 249 pairs, whatever face was measured and with a pair's two barriers related by its measured gap, and were 0.45 eV off for electrons and 0.53 for holes (root mean square), with the largest misses on wide gaps. Their differences between two substrates under one metal beat predicting none, though for electrons only narrowly without the gaps of over 5 eV, but those between two metals on one substrate didn't: they were 0.44 eV off against 0.38, though 70% of those measured at 0.2 eV or more had the right sign. The works were compared with those of 62 pairs, mostly from liquid drops on ceramics or glass and then raised by 28% (the median by which the solid metals' calculated surface energies exceed their liquids' measured surface tensions), and were 0.76 J/m² too high on average, most of all on nitrides, SiC and diamond, and their differences were worse than predicting none (1.04 against 0.54 J/m²). The dipole is unchecked. Where two metals' barriers were calculated to differ by 0.65 eV or more, the measured difference was typically a third of that, so a ranking of metals is the calculation's, and may not hold in real contacts. The 25 electron barriers that were calculated at 0.6 eV or less, with 1.5 eV or more for holes, were 0.5 eV too low on average. About a fifth of the library was added after this comparison: most of its magnets, ordered alloys and semimetals, every crystal of over 24 atoms, and those with Pr, Nd or a noble gas. Eleven electron barriers with those metals, seven of them Cr's, were then 0.77 eV off, or 0.43 without Cr on BN, which was 2.2 eV too low. Three more were stopped unfinished.", "properties": {"electron barrier": {"bar": "missed, with an error in a change of substrate of 0.63 eV, against a bar of 0.40 and 1.31 for predicting no change", "least_change_taken_as_resolved": "0.65 eV"}, "hole barrier": {"bar": "missed, with an error in a change of substrate of 0.80 eV, against a bar of 0.40 and 1.71 for predicting no change", "least_change_taken_as_resolved": "0.8 eV"}}, "failed": {"a barrier's change between two metals on one substrate": "an error of 0.44 eV, against a bar of 0.40 and 0.38 for predicting no change", "work of separation": "an error in a change of 1.04 J/m², against a bar of 0.45 and 0.54 for predicting no change"}}, "known_limit": "Against measurements of liquid metals on crystals with a gap, this method's works of separation did worse than predicting no change. They are those of ideal, clean faces, and can be many times the measured ones, above all on diamond, SiC and nitrides.", "warnings": ["Nothing tests how far the two crystals would react in time, or whether this interface could be grown. Other faces, endings or oxygen contents can give very different values."], "caution": "Some of these results are doubtful; see the notes after them.", "substrate": {"formula": "SrGeTeO6", "space_group": "P312", "lattice_lengths_A": [5.067, 5.067, 5.397], "face": "(0001)", "cells_in_the_ending": 2, "outer_planes_before_relaxing": "Sr, O₆ at 1.6 Å, Ge₂Te₂ at 2.7 Å", "on_the_relaxed_bare_face": "each element's outermost atom lies at a depth of 0.0 Å for Sr, 1.1 Å for O, 2.2 Å for Te and 2.2 Å for Ge", "hse06_gap_eV": 5.25, "r2scan_rvv10_gap_without_spin_orbit_coupling_eV": 4.07, "spin_orbit_coupling_included": true, "bare_ionisation_energy_eV": 5.62, "bare_electron_affinity_eV": 0.37}, "film": {"formula": "Pt", "space_group": "Fm-3m", "lattice_lengths_A": [3.935, 3.935, 3.935], "face": "(111)", "cells_in_the_ending": 1, "outer_planes_before_relaxing": "Pt, Pt at 2.3 Å", "note": "The lattice lengths are the unstrained crystal's, and the bare levels the strained film's.", "bare_work_function_eV": 5.82}, "fit": "13 cells of Pt(111) on 4 of SrGeTeO₆(0001), with [3-41] along [11-20], in 88.9 Å² and 222 atoms; the film is strained by +1.0% and +1.0% in the plane and −1.1% along its normal", "values": {"electron_barrier_eV": 4.1, "hole_barrier_eV": 1.15, "work_of_separation_J_per_m2": 0.48, "shortest_distance_across_A": 3.16, "interface_dipole_eV": 1.35}, "standard_errors": {}, "definitions": {"electron_barrier_eV": "The substrate's conduction edge less the Fermi level.", "hole_barrier_eV": "The Fermi level less the substrate's valence edge.", "work_of_separation_J_per_m2": "The energy to part the interface into two relaxed slabs, with the film still strained.", "shortest_distance_across_A": "The shortest distance between an atom of the substrate and one of the film.", "interface_dipole_eV": "How far joining raises the film's levels against the substrate's, from where a common vacuum level puts them."}, "search": ["the learned potential PET-MAD, with D3's dispersion, relaxed 32 placings, and has a work of separation of 0.70 J/m² for this one", "SrGeTeO₆(0001) is made neutral by a partly filled outer plane, and ends, before relaxing and in 2 cells of its face, in Sr, O₆ at 1.6 Å, Ge₂Te₂ at 2.7 Å"], "other_endings": [], "bonding": "shortest distance across 3.16 Å (Pt–Sr, the film's atom first); contacts within 1.17 times their covalent radii and 0.7 Å of both atoms' shortest: Pt–Sr 9.0 per nm² at 3.16–3.73 Å", "structure": {"cell_A": [[-10.134, 0.0, 0.0], [5.067, -8.777, 0.0], [0.0, 0.0, 48.0]], "symbols": "Sr O O O O O O Ge Te Ge Te O O O O O O Sr Sr O O O O O O Ge Te Ge Te O O O O O O Sr Sr O O O O O O Ge Te Ge Te O O O O O O Sr Sr O O O O O O Ge Te Ge Te O O O O O O Sr Sr O O O O O O Ge Te Ge Te O O O O O O Sr Sr O O O O O O Ge Te Ge Te O O O O O O Sr Sr O O O O O O Ge Te Ge Te O O O O O O Sr Sr O O O O O O Ge Te Ge Te O O O O O O Sr Pt Pt Pt Pt Pt Pt Pt Pt Pt Pt Pt Pt Pt Pt Pt Pt Pt Pt Pt Pt Pt Pt Pt Pt Pt Pt Pt Pt Pt Pt Pt Pt Pt Pt Pt Pt Pt Pt Pt Pt Pt Pt Pt Pt Pt Pt Pt Pt Pt Pt Pt Pt Pt Pt Pt Pt Pt Pt Pt Pt Pt Pt Pt Pt Pt Pt Pt Pt Pt Pt Pt Pt Pt Pt Pt Pt Pt Pt", "substrate_atoms": 144, "positions_from_the_learned_potential_A": [[-7.54, -4.41, 6.6], [-1.53, -6.02, 7.8], [0.65, -4.41, 7.83], [-1.53, -2.66, 7.76], [-6.58, -6.14, 7.75], [-4.59, -4.42, 7.72], [-4.14, -7.07, 7.8], [-2.54, -1.5, 8.85], [-0.03, -2.95, 8.91], [-5.05, -5.81, 8.89], [-2.5, -7.29, 8.84], [-0.98, -1.65, 9.97], [-0.6, -4.44, 9.97], [-3.45, -2.76, 9.95], [-3.5, -6.03, 9.93], [-5.7, -4.38, 9.94], [-6.01, -7.08, 9.95], [-7.6, -4.38, 11.59], [-2.53, -4.4, 11.58], [-1.56, -6.05, 13.21], [0.6, -4.4, 13.21], [-1.58, -2.71, 13.21], [-6.63, -6.05, 13.21], [-4.46, -4.4, 13.21], [-4.11, -7.1, 13.21], [-2.53, -1.46, 14.28], [0.0, -2.93, 14.28], [-5.07, -5.85, 14.28], [-2.53, -7.31, 14.28], [-0.98, -1.66, 15.36], [-0.6, -4.4, 15.36], [-3.49, -2.71, 15.36], [-3.51, -6.05, 15.36], [-5.67, -4.4, 15.36], [-6.02, -7.1, 15.36], [2.53, -4.39, 16.98], [-2.53, -4.39, 16.98], [-1.56, -6.05, 18.61], [0.6, -4.4, 18.61], [-1.58, -2.71, 18.61], [-6.63, -6.05, 18.61], [-4.46, -4.4, 18.61], [-4.11, -7.1, 18.61], [-2.53, -1.46, 19.68], [0.0, -2.93, 19.68], [-5.07, -5.85, 19.68], [-2.53, -7.31, 19.68], [-0.98, -1.66, 20.76], [-0.6, -4.4, 20.76], [-3.49, -2.71, 20.76], [-3.51, -6.05, 20.76], [-5.67, -4.4, 20.76], [-6.02, -7.1, 20.76], [2.52, -4.39, 22.43], [-2.53, -4.39, 22.42], [-1.55, -6.06, 23.99], [0.6, -4.39, 24.01], [-1.58, -2.72, 24.0], [-6.64, -6.02, 24.0], [-4.46, -4.42, 23.98], [-4.14, -7.09, 23.99], [-2.51, -1.46, 25.07], [0.02, -2.9, 25.13], [-5.1, -5.85, 25.12], [-2.56, -7.33, 25.06], [-1.03, -1.71, 26.21], [-0.62, -4.42, 26.15], [-3.52, -2.65, 26.17], [-3.51, -6.03, 26.12], [-5.62, -4.4, 26.19], [-5.99, -7.12, 26.15], [-2.55, -4.36, 27.46], [-10.08, -0.02, 6.6], [-4.07, -1.63, 7.8], [-1.89, -0.03, 7.83], [1.0, -7.05, 7.76], [-9.12, -1.75, 7.75], [-7.13, -0.03, 7.72], [-6.67, -2.68, 7.8], [-0.01, -5.89, 8.85], [2.51, -7.33, 8.91], [-7.58, -1.42, 8.89], [-5.03, -2.91, 8.84], [1.56, -6.03, 9.97], [-3.13, -0.05, 9.97], [-0.92, -7.15, 9.95], [-6.03, -1.64, 9.93], [-3.17, -8.77, 9.94], [-8.54, -2.69, 9.95], [-5.07, -8.77, 11.59], [-5.07, -0.01, 11.58], [-4.09, -1.66, 13.21], [-1.93, -0.01, 13.21], [0.95, -7.1, 13.21], [-9.16, -1.66, 13.21], [-7.0, -0.01, 13.21], [-6.65, -2.71, 13.21], [0.0, -5.85, 14.28], [2.53, -7.31, 14.28], [-7.6, -1.46, 14.28], [-5.07, -2.93, 14.28], [1.56, -6.05, 15.36], [-3.14, -0.01, 15.36], [-0.95, -7.1, 15.36], [-6.04, -1.66, 15.36], [-8.21, -0.01, 15.36], [-8.55, -2.71, 15.36], [0.0, 0.0, 16.98], [-5.07, 0.0, 16.98], [-4.09, -1.66, 18.61], [-1.93, -0.01, 18.61], [0.95, -7.1, 18.61], [-9.16, -1.66, 18.61], [-7.0, -0.01, 18.61], [-6.65, -2.71, 18.61], [0.0, -5.85, 19.68], [2.53, -7.31, 19.68], [-7.6, -1.46, 19.68], [-5.07, -2.93, 19.68], [1.56, -6.05, 20.76], [-3.14, -0.01, 20.76], [-0.95, -7.1, 20.76], [-6.04, -1.66, 20.76], [-8.21, -0.01, 20.76], [-8.55, -2.71, 20.76], [-0.01, -0.0, 22.43], [0.01, -8.78, 22.42], [-4.08, -1.68, 23.99], [-1.93, -0.01, 24.01], [0.95, -7.1, 24.0], [-9.17, -1.63, 24.0], [-6.99, -0.03, 23.98], [-6.67, -2.7, 23.99], [0.02, -5.84, 25.08], [2.55, -7.29, 25.13], [-7.63, -1.46, 25.11], [-5.09, -2.95, 25.06], [1.49, -6.11, 26.21], [-3.16, -0.04, 26.14], [-0.99, -7.04, 26.17], [-6.04, -1.64, 26.12], [-8.15, -0.01, 26.18], [-8.52, -2.72, 26.15], [-0.02, -8.74, 27.46], [-5.22, -0.74, 41.4], [-4.05, -1.86, 39.14], [-1.33, -8.39, 36.92], [-5.23, -0.73, 34.71], [-4.07, -1.85, 32.5], [-5.62, -2.3, 30.22], [-0.93, -6.81, 41.4], [0.23, -7.94, 39.14], [-2.11, -5.69, 36.92], [-0.94, -6.81, 34.71], [0.23, -7.92, 32.5], [-1.36, -8.38, 30.28], [1.8, -7.49, 41.4], [2.96, -8.61, 39.14], [0.62, -6.36, 36.92], [1.8, -7.49, 34.7], [2.98, -8.6, 32.48], [-3.65, -0.27, 30.27], [-1.71, -4.11, 41.4], [-0.55, -5.24, 39.14], [-2.89, -2.99, 36.92], [-1.72, -4.11, 34.7], [-0.55, -5.23, 32.49], [-2.11, -5.7, 30.27], [1.02, -4.79, 41.4], [2.18, -5.91, 39.14], [-0.16, -3.66, 36.92], [1.02, -4.79, 34.7], [2.19, -5.91, 32.46], [0.62, -6.35, 30.22], [-6.39, -5.46, 41.4], [-5.22, -6.59, 39.14], [-7.56, -4.34, 36.92], [-6.4, -5.47, 34.7], [-5.22, -6.59, 32.47], [3.36, -7.02, 30.2], [-2.49, -1.41, 41.4], [-1.33, -2.54, 39.14], [-3.67, -0.29, 36.92], [-2.5, -1.41, 34.7], [-1.32, -2.53, 32.48], [-2.9, -2.95, 30.27], [0.24, -2.09, 41.4], [1.4, -3.21, 39.14], [-0.94, -0.96, 36.92], [0.23, -2.09, 34.7], [1.41, -3.22, 32.47], [-0.16, -3.65, 30.21], [-7.17, -2.76, 41.4], [-6.0, -3.89, 39.14], [-8.34, -1.64, 36.92], [-7.18, -2.77, 34.71], [-6.02, -3.89, 32.48], [-7.57, -4.33, 30.19], [-4.44, -3.44, 41.4], [-3.28, -4.56, 39.14], [-5.62, -2.31, 36.92], [-4.46, -3.43, 34.71], [-3.29, -4.55, 32.49], [-4.85, -5.0, 30.22], [4.52, -8.16, 41.4], [-9.51, -0.51, 39.14], [3.35, -7.04, 36.92], [4.53, -8.17, 34.7], [-9.51, -0.52, 32.46], [-0.93, -0.95, 30.2], [-7.95, -0.06, 41.4], [-6.78, -1.19, 39.14], [-4.06, -7.71, 36.92], [-7.96, -0.07, 34.71], [-6.8, -1.19, 32.49], [-8.36, -1.64, 30.2], [-3.66, -6.14, 41.4], [-2.5, -7.26, 39.14], [-4.84, -5.01, 36.92], [-3.68, -6.13, 34.71], [-2.52, -7.26, 32.51], [-4.07, -7.71, 30.21]], "relaxed_positions_A": [[-7.54, -4.41, 6.6], [-1.53, -6.02, 7.8], [0.65, -4.41, 7.83], [-1.53, -2.66, 7.76], [-6.58, -6.14, 7.75], [-4.59, -4.42, 7.72], [-4.14, -7.07, 7.8], [-2.54, -1.5, 8.85], [-0.03, -2.95, 8.91], [-5.05, -5.81, 8.89], [-2.5, -7.29, 8.84], [-0.98, -1.65, 9.97], [-0.6, -4.44, 9.97], [-3.45, -2.76, 9.95], [-3.5, -6.03, 9.93], [-5.7, -4.38, 9.94], [-6.01, -7.08, 9.95], [-7.6, -4.38, 11.59], [-2.53, -4.4, 11.58], [-1.56, -6.05, 13.21], [0.6, -4.4, 13.21], [-1.58, -2.71, 13.21], [-6.63, -6.05, 13.21], [-4.46, -4.4, 13.21], [-4.11, -7.1, 13.21], [-2.53, -1.46, 14.28], [0.0, -2.93, 14.28], [-5.07, -5.85, 14.28], [-2.53, -7.31, 14.28], [-0.98, -1.66, 15.36], [-0.6, -4.4, 15.36], [-3.49, -2.71, 15.36], [-3.51, -6.05, 15.36], [-5.67, -4.4, 15.36], [-6.02, -7.1, 15.36], [2.53, -4.39, 16.98], [-2.53, -4.39, 16.98], [-1.56, -6.05, 18.61], [0.6, -4.4, 18.61], [-1.58, -2.71, 18.61], [-6.63, -6.05, 18.61], [-4.46, -4.4, 18.61], [-4.11, -7.1, 18.61], [-2.53, -1.46, 19.68], [0.0, -2.93, 19.68], [-5.07, -5.85, 19.68], [-2.53, -7.31, 19.68], [-0.98, -1.66, 20.76], [-0.6, -4.4, 20.76], [-3.49, -2.71, 20.76], [-3.51, -6.05, 20.76], [-5.67, -4.4, 20.76], [-6.02, -7.1, 20.76], [2.52, -4.39, 22.39], [-2.53, -4.39, 22.39], [-1.55, -6.06, 24.02], [0.62, -4.39, 24.04], [-1.58, -2.73, 24.03], [-6.65, -6.01, 24.04], [-4.45, -4.42, 24.01], [-4.15, -7.1, 24.01], [-2.51, -1.46, 25.08], [0.02, -2.9, 25.14], [-5.1, -5.85, 25.13], [-2.56, -7.33, 25.07], [-1.04, -1.74, 26.24], [-0.59, -4.42, 26.17], [-3.54, -2.63, 26.2], [-3.52, -6.06, 26.15], [-5.6, -4.39, 26.21], [-6.0, -7.1, 26.18], [-2.56, -4.35, 27.39], [-10.08, -0.02, 6.6], [-4.07, -1.63, 7.8], [-1.89, -0.03, 7.83], [1.0, -7.05, 7.76], [-9.12, -1.75, 7.75], [-7.13, -0.03, 7.72], [-6.67, -2.68, 7.8], [-0.01, -5.89, 8.85], [2.51, -7.33, 8.91], [-7.58, -1.42, 8.89], [-5.03, -2.91, 8.84], [1.56, -6.03, 9.97], [-3.13, -0.05, 9.97], [-0.92, -7.15, 9.95], [-6.03, -1.64, 9.93], [-3.17, -8.77, 9.94], [-8.54, -2.69, 9.95], [-5.07, -8.77, 11.59], [-5.07, -0.01, 11.58], [-4.09, -1.66, 13.21], [-1.93, -0.01, 13.21], [0.95, -7.1, 13.21], [-9.16, -1.66, 13.21], [-7.0, -0.01, 13.21], [-6.65, -2.71, 13.21], [0.0, -5.85, 14.28], [2.53, -7.31, 14.28], [-7.6, -1.46, 14.28], [-5.07, -2.93, 14.28], [1.56, -6.05, 15.36], [-3.14, -0.01, 15.36], [-0.95, -7.1, 15.36], [-6.04, -1.66, 15.36], [-8.21, -0.01, 15.36], [-8.55, -2.71, 15.36], [0.0, 0.0, 16.98], [-5.07, 0.0, 16.98], [-4.09, -1.66, 18.61], [-1.93, -0.01, 18.61], [0.95, -7.1, 18.61], [-9.16, -1.66, 18.61], [-7.0, -0.01, 18.61], [-6.65, -2.71, 18.61], [0.0, -5.85, 19.68], [2.53, -7.31, 19.68], [-7.6, -1.46, 19.68], [-5.07, -2.93, 19.68], [1.56, -6.05, 20.76], [-3.14, -0.01, 20.76], [-0.95, -7.1, 20.76], [-6.04, -1.66, 20.76], [-8.21, -0.01, 20.76], [-8.55, -2.71, 20.76], [-0.01, -0.0, 22.39], [0.01, -8.78, 22.39], [-4.08, -1.67, 24.02], [-1.92, -0.0, 24.03], [0.95, -7.12, 24.04], [-9.17, -1.63, 24.04], [-6.98, -0.03, 24.01], [-6.68, -2.71, 24.01], [0.02, -5.84, 25.09], [2.55, -7.29, 25.14], [-7.63, -1.46, 25.13], [-5.09, -2.95, 25.07], [1.49, -6.14, 26.24], [-3.12, -0.04, 26.17], [-1.01, -7.01, 26.2], [-6.04, -1.66, 26.15], [-8.13, -0.01, 26.21], [-8.53, -2.71, 26.19], [-0.01, -8.73, 27.39], [-5.23, -0.71, 41.34], [-4.06, -1.84, 39.08], [-1.33, -8.37, 36.86], [-5.24, -0.71, 34.66], [-4.08, -1.85, 32.47], [-5.61, -2.31, 30.18], [-0.94, -6.79, 41.34], [0.23, -7.92, 39.08], [-2.11, -5.67, 36.86], [-0.95, -6.79, 34.66], [0.22, -7.92, 32.46], [-1.35, -8.39, 30.24], [1.79, -7.46, 41.34], [2.96, -8.59, 39.08], [0.62, -6.34, 36.86], [1.79, -7.47, 34.65], [2.98, -8.61, 32.44], [-3.65, -0.29, 30.23], [-1.72, -4.09, 41.34], [-0.55, -5.21, 39.08], [-2.89, -2.97, 36.86], [-1.72, -4.09, 34.66], [-0.54, -5.23, 32.45], [-2.1, -5.71, 30.23], [1.01, -4.76, 41.34], [2.18, -5.89, 39.08], [-0.16, -3.64, 36.86], [1.01, -4.78, 34.65], [2.19, -5.92, 32.43], [0.63, -6.36, 30.17], [-6.39, -5.44, 41.34], [-5.23, -6.56, 39.08], [-7.57, -4.32, 36.86], [-6.4, -5.45, 34.65], [-5.23, -6.59, 32.43], [3.36, -7.04, 30.15], [-2.5, -1.39, 41.34], [-1.33, -2.51, 39.08], [-3.67, -0.26, 36.86], [-2.5, -1.39, 34.65], [-1.32, -2.53, 32.45], [-2.89, -2.97, 30.23], [0.23, -2.06, 41.34], [1.4, -3.19, 39.08], [-0.94, -0.94, 36.86], [0.23, -2.08, 34.65], [1.41, -3.22, 32.43], [-0.15, -3.67, 30.17], [-7.17, -2.74, 41.34], [-6.01, -3.86, 39.08], [-8.35, -1.62, 36.86], [-7.18, -2.75, 34.66], [-6.01, -3.89, 32.44], [-7.56, -4.34, 30.15], [-4.45, -3.41, 41.34], [-3.28, -4.54, 39.08], [-5.62, -2.29, 36.86], [-4.46, -3.42, 34.66], [-3.29, -4.55, 32.46], [-4.84, -5.02, 30.17], [4.52, -8.14, 41.34], [-9.52, -0.49, 39.08], [3.35, -7.02, 36.86], [4.52, -8.15, 34.65], [-9.51, -0.52, 32.42], [-0.93, -0.97, 30.15], [-7.95, -0.04, 41.34], [-6.79, -1.16, 39.08], [-4.06, -7.69, 36.86], [-7.97, -0.05, 34.66], [-6.8, -1.2, 32.45], [-8.34, -1.65, 30.15], [-3.67, -6.11, 41.34], [-2.5, -7.24, 39.08], [-4.84, -4.99, 36.86], [-3.68, -6.12, 34.66], [-2.52, -7.26, 32.48], [-4.05, -7.72, 30.16]], "largest_force_eV_per_A": 0.016}, "notes_on_the_results": {"warnings": ["SrGeTeO₆'s bare levels, and so the dipole, are those of its partly filled plane, and may be far from a real surface's. So may the line-up, where the crystals hardly bond."]}, "run_times": ["structure search with the learned potential PET-MAD and D3 (222 atoms): 714 s on 16 vCPUs (Intel Xeon).", "r²SCAN+rVV10 potentials and edges of a bulk crystal in our DFT code (9 atoms): 5 s on 16 vCPUs (AMD EPYC).", "HSE06 band edges of a bulk crystal in our DFT code (9 atoms): 10 s on 16 vCPUs (AMD EPYC).", "r²SCAN+rVV10 relaxation of a slab in our DFT code, 3 runs (78 to 222 atoms): 23 to 1,087 s each on 16 vCPUs (AMD EPYC, Intel Xeon).", "r²SCAN+rVV10 single point of a slab in our DFT code (222 atoms): 804 s on 60 vCPUs (Intel Xeon).", "r²SCAN+rVV10 single point of a slab in our DFT code, 2 runs (78 to 144 atoms): 119 to 342 s each on 16 vCPUs (Intel Xeon)."]}